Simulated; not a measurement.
{"property": "nucleation of a metal on a surface: a small cluster, flat against heaped", "metal": "W", "atoms": 5, "substrate": "α-cristobalite SiO₂(101) with 4.9 F per nm²", "series": ["W clusters on α-cristobalite SiO₂(101) with 4.9 F per nm², by the number of atoms", "Clusters of 5 atoms on α-cristobalite SiO₂(101) with 4.9 F per nm², by the metal", "Clusters of 5 W atoms, by the substrate"], "slab": "The slab was cut from the bulk crystal, with two sheets of tetrahedra. Its lowest layers are held at the bulk's places, and their cut bonds are capped with H. Its top was annealed with the learned potential PET-MAD-S 1.6, and r²SCAN+rVV10 then chose among several forms. Its cell has 104 atoms.", "method": "Plane-wave PAW DFT, with a dipole correction, a 2×2 k-mesh and 0.03 eV of Gaussian smearing, from which the energies are extrapolated to none. r²SCAN+rVV10 (cutoff 570 eV) chose the structures. PBEsol (510 eV) and rev-vdW-DF2 (510 eV) relaxed those again wherever they give a value, with no wider search. All are on r²SCAN+rVV10's lattice. In the DFT code each final energy had a search for lower electronic states with collinear spins, which doesn't try every magnetic order. There is no spin–orbit, zero-point or thermal term, and no vibrations were calculated. The free atom is in each method's lowest state, which needn't be the real atom's.", "search": "The learned potentials PET-MAD-S v1.6.0 and PET-OMat-S v1.0.0 (with D3) and a third one relaxed 506 random, grown and altered starts, and any that split or came within 4.3 Å of its periodic image was dropped. r²SCAN+rVV10 at 450 eV on a 1×1 k-mesh shifted off Γ began to relax 23 of their low structures, and went on with 7, of which 2 had the full settings. A potential also chose some of the relaxations' steps, but every structure here ends on DFT's own forces (at most 0.06 eV/Å, or 0.08 in the other relaxed methods).", "definitions": "A cluster is heaped if an atom sits on top of others, or stands over 1.2 Å above one and clearly further from the slab, so an upright one counts. Any other is called flat, and can be tilted, puckered or even three-dimensional. Either may be a saddle. One under which a bond of the slab has parted counts apart, as reacted. Reactions, alloying and defects weren't searched for. But for their difference, the energies are of the lower of flat and heaped, and a positive binding is a gain.", "known_errors": "This method missed our own marks against measurements. In r²SCAN+rVV10, dimers' binding on metals had a median error of 47% (0.09 eV; always guessing the measured median gives 34%), too strong in 6 of 14, with the right sign in 10 of 11 changes over 0.1 eV. Lone atoms' binding, nearly all on metals, had a median error of 26% (0.53 eV; always guessing the measured median gives 15%), too strong in 21 of 26, with the right sign in 48 of 62 changes over 0.1 eV. Whether the flat cluster of six is the lower gave the observed wetting in 50 of 59 pairs, and wrongly said 'wets' in 9 and 'does not wet' in 0, while guessing that metals alone are wetted gets 50. No nitride, silica or passivated face was among these. A search of twice the effort from another seed, on 25 random pairs of this sort, ended over 0.1 eV lower for 8 of 129 structures and as much higher for 1 (by at most 1.2 eV, or 11% of that one's binding against free atoms). It found 6 forms that the first hadn't, and missed 3. With a denser mesh (and a metal one layer thicker) or a wider sheet, the binding per atom of 12 clusters of four against free atoms moved by at most 0.09 eV (2%). Heaped less flat moved by at most 0.11 eV (10% of its mean size), but for one case whose new search missed the lowest heap, by 2.0 eV.", "doubts": ["Some of these results are doubtful; see the notes after them."], "energies_eV": {"binding per atom, against lone adatoms": {"r²SCAN+rVV10": 4.14, "PBEsol": 5.23}, "energy per atom over the bulk metal": {"r²SCAN+rVV10": 3.96, "PBEsol": 3.83}, "binding per atom, against free atoms": {"r²SCAN+rVV10": 4.4, "PBEsol": 5.31}, "binding against two clusters, of 3 and 2 atoms": {"r²SCAN+rVV10": 7.49, "PBEsol": 7.67}}, "agreement_on_the_sign": {"binding per atom, against lone adatoms": "all 2 methods agree"}, "changes_of_form": ["In rev-vdW-DF2 the heaped cluster reacted with the surface."], "forms_not_found": {"flat": "Of the flat structures that r²SCAN+rVV10 followed, 8 became heaped."}, "reacted_over_the_lowest_intact_in_r²SCAN+rVV10_eV": -1.89, "structures_in_r²SCAN+rVV10": {"surface_cell_ang": [[12.86, 0.0], [-2.05, 12.69]], "heaped": {"shape": "three-dimensional", "raised_atoms": 2, "distances_between_neighbours_ang": [2.29, 2.32, 2.35, 2.43, 2.44, 2.46, 2.48, 2.81, 2.82], "each_atom's_nearest_in_the_slab_ang": ["O 2.19", "F 4.62", "Si 4.03", "F 2.48", "F 2.12"], "heights_over_the_clean_slab's_highest_atom_but_H_ang": [0.73, 3.29, 2.69, 1.32, 1.2], "largest_move_of_a_slab_atom_but_H_ang": 1.52, "bader_charge_e": 1.02, "atoms'_Hirshfeld_moments_muB": [0.3, 0.0, 0.0, 0.1, -0.4], "moment_of_the_cell_muB": 0.0, "highest_filled_and_lowest_empty_level_on_the_mesh_from_the_vacuum_eV": [-3.88, -3.08], "binding_within_the_cluster_lifted_off_and_frozen_eV": 19.22, "binding_of_that_frozen_cluster_to_the_slab_eV": 2.76, "distance_to_its_periodic_image_ang": 10.0, "atoms_from_its_middle_ang": ["W 0.53 0.88 -1.12", "W 0.61 -0.27 1.44", "W -0.90 1.35 0.85", "W 1.03 -1.42 -0.53", "W -1.27 -0.54 -0.64"], "nearest_slab_atoms_ang": ["F -2.44 -0.72 -2.40", "O 0.38 1.55 -3.20", "F 2.48 -2.98 -1.80", "Si -1.07 0.47 -3.08", "O 1.57 -1.68 -3.81"]}, "reacted": {"shape": "three-dimensional", "distances_between_neighbours_ang": [2.35, 2.38, 2.41, 2.43, 2.43, 2.54, 2.55, 2.8, 3.08], "each_atom's_nearest_in_the_slab_ang": ["O 2.37, F 2.46", "F 1.89", "F 1.89", "F 3.64", "F 3.73"], "heights_over_the_clean_slab's_highest_atom_but_H_ang": [0.37, 0.58, 0.95, 2.51, 2.2], "slab_bonds_parted": {"F–Si": 2}, "largest_move_of_a_slab_atom_but_H_ang": 2.31, "bader_charge_e": 2.08, "atoms'_Hirshfeld_moments_muB": [0.0, 0.0, 0.0, 0.0, 0.0], "moment_of_the_cell_muB": 0.0, "highest_filled_and_lowest_empty_level_on_the_mesh_from_the_vacuum_eV": [-4.54, -3.45], "distance_to_its_periodic_image_ang": 9.9, "atoms_from_its_middle_ang": ["W -0.04 -1.56 -0.95", "W -1.37 0.59 -0.74", "W 1.64 0.06 -0.37", "W -0.57 -0.66 1.18", "W 0.34 1.57 0.87"], "nearest_slab_atoms_ang": ["F 3.43 -0.37 0.01", "F -3.22 1.01 -0.68", "O -0.87 -1.90 -3.14", "F 1.57 -3.23 -1.79", "Si 1.95 1.18 -2.62", "Si -1.69 -0.37 -3.09", "F -1.83 3.62 -1.37"]}}, "lone_adatom": {"binding_against_the_free_atom_eV": {"r²SCAN+rVV10": 0.26, "PBEsol": 0.08, "rev-vdW-DF2": 0.22}, "in_r²SCAN+rVV10": {"each_atom's_nearest_in_the_slab_ang": ["F 3.50"], "heights_over_the_clean_slab's_highest_atom_but_H_ang": [1.15], "largest_move_of_a_slab_atom_but_H_ang": 0.03, "bader_charge_e": 0.09, "atoms'_Hirshfeld_moments_muB": [5.7], "moment_of_the_cell_muB": 6.0, "highest_filled_and_lowest_empty_level_on_the_mesh_from_the_vacuum_eV": [-4.51, -2.5]}}, "free_atom's_unpaired_electrons": {"r²SCAN+rVV10": 6.0, "PBEsol": 6.0, "rev-vdW-DF2": 6.0, "HSE06+D3(BJ)": 6.0}, "bulk_metal_cohesive_energy_eV": {"r²SCAN+rVV10": 8.35, "PBEsol": 9.14, "rev-vdW-DF2": 8.73}, "clean_slab_in_r²SCAN+rVV10": {"band_edges_from_the_vacuum_on_a_2x2_mesh_through_Gamma_eV": [-9.39, -2.32]}, "other_runs": "Those of the lone adatom, the clean slab and the other references are in this pair's record of two atoms, and each smaller cluster's in its own.", "notes_on_the_results": {"doubts": ["With 4 W, a flat structure that was about 0.9 eV lower on the rough settings didn't keep that form as it was relaxed further. So the flat one that is left lies high, and the energies that would rest on it are left out.", "With 1, 2, 3, 4 and 5 W a reacted structure lies lower in r²SCAN+rVV10, so the intact ones that the energies use are only metastable."]}, "run_times": ["relaxations with a learned potential, and not DFT, 4 runs (109 atoms): 1 to 41 s each on one shared H100.", "search for a cluster's structures on the learned potential PET-MAD-S v1.6.0 (109 atoms): 762 s on 8 vCPUs (Intel Xeon).", "search for a cluster's structures on the learned potential PET-OMat-S v1.0.0 (109 atoms): 873 s on 8 vCPUs (AMD EPYC).", "r²SCAN+rVV10 points of a first look at a cluster (first steps chosen on PET-MAD-S v1.6.0, corrected to them), in the DFT code, 3 runs (109 atoms): 1,093 to 2,541 s each on 8 vCPUs (Intel Xeon).", "r²SCAN+rVV10 points of a first look at a cluster (first steps chosen on PET-OMat-S v1.0.0, corrected to them), in the DFT code, 14 runs (109 atoms): 478 to 2,084 s each on 8 vCPUs (AMD EPYC, Intel Xeon).", "r²SCAN+rVV10 points of a first look at a cluster, in the DFT code, 6 runs (109 atoms): 270 to 1,749 s each on 8 vCPUs (AMD EPYC, Intel Xeon).", "r²SCAN+rVV10 points that relax a cluster (first steps chosen on PET-OMat-S v1.0.0, corrected to them), in the DFT code, 5 runs (109 atoms): 1,758 to 4,464 s each on 8 vCPUs (AMD EPYC, AMD EPYC 9755, Intel Xeon).", "r²SCAN+rVV10 points that relax a cluster, in the DFT code, 2 runs (109 atoms): 181 to 642 s each on 8 vCPUs (Intel Xeon).", "r²SCAN+rVV10 points that relax a cluster, with the search for lower states, in the DFT code, 2 runs (109 atoms): 336 to 933 s each on 16 vCPUs (AMD EPYC, Intel Xeon).", "PBEsol points that relax a cluster, with the search for lower states, in the DFT code (109 atoms): 539 s on 16 vCPUs (AMD EPYC).", "rev-vdW-DF2 points that relax a cluster, with the search for lower states, in the DFT code, 2 runs (109 atoms): 1,055 to 2,801 s each on 16 vCPUs (Intel Xeon).", "r²SCAN+rVV10 single points of a cluster lifted off its slab, with the search for lower states, in the DFT code (5 atoms): 476 s on 8 vCPUs (Intel Xeon)."]}